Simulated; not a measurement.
{"property": "how strain changes a point defect's energies", "host": "4H-SiC", "formula": "SiC", "defect": "F on a site of C paired with Sc on a site of Si", "symbol": "F_C–Sc_Si", "method": "Plane-wave PAW DFT, in a supercell of 400 sites with one k-point at Γ, Gaussian smearing of 0.01 eV and no symmetry, at 0 K and without vibrations, dispersion or spin–orbit coupling. Each charge starts from its own lowest site, structure and spin, which a search of many sites, rebonded shapes and random moves had found in r²SCAN and HSE06, without strain and with an older build. HSE06 relaxed the atoms to 0.005 eV/Å without strain, and to 0.01 at each strain of the series. DD-r²SCAN and r²SCAN each moved the atoms again, without strain. Each method has its own lattice and elastic constants, and its cutoff's middle is 510 eV in HSE06, 570 eV in DD-r²SCAN and 570 eV in r²SCAN. DD-r²SCAN is a dielectric-dependent global hybrid on r²SCAN, whose 15.1% of exact exchange is the inverse of r²SCAN's optical permittivity. G₀W₀ gives only the slope of the host's gap, on r²SCAN's orbitals and lattice and among 6×6×2 k-points. Each relaxed cell was searched for lower electronic states, with an open shell's net spin held. A strained one starts from the unstrained structure and magnetic order, so another form may come lower under strain. Dipoles come from the stress less the perfect supercell's, averaged over the defect's own symmetry. Charged formation energies have Kumagai and Oba's correction, with r²SCAN's static permittivity and its slope in the strain. Their dipoles take the band edge's own slope, in place of the program's estimated offset.", "known_error": "Against measurements, and as a share of their mean size, HSE06 missed the volumes of 12 dopants in Si, Ge, GaAs and diamond by 20% on average, the pressure shifts of 16 levels in Si, Ge, GaAs and InP by 19%, and the traceless dipoles of 6 defects in Si and diamond by 26%, with every clear sign right. Most of those levels' shifts are largely the band's own. No other host was checked, and so no oxide or nitride.", "definitions": "Strain and stress are positive in tension. The conventional cell's a lies along x and its b in the plane of x and y, and tensors are listed as xx, yy, zz, yz, xz and xy. The elastic dipole is minus the formation energy's slope in the strain, with the atoms' chemical potentials fixed. The relaxation volume is that energy's slope in the pressure, where 1 Å³ is 6.24 meV/GPa. It's the crystal's change of volume at a fixed number of sites. An atom's listed neighbours are only its nearest, and may leave out bonds that are over about a tenth longer. A charged defect's values depend on where its electrons go, and have the Fermi level tied to the valence band's top unless they name the conduction band. Where a strain splits either edge, dipoles and slopes take its mean, while the series takes the highest valence state and the lowest conduction one. Under biaxial strain the crystal is a film on the named plane with a free face, and under uniaxial stress a bar along the named direction with free sides, both by linear elasticity. Slopes are for the printed orientation under each equivalent plane or direction. The series takes at each sign the one that lowers the energy most, as if the defect could turn. Each charge is oriented and turned by itself, so the difference of two charges' printed slopes needn't be a level's. The values hold only for the printed form and its copies under the host's symmetry. Any form on an unlike site or along an unlike bond (basal instead of along c, or the reverse) wasn't strained, though it can lie close in energy and have slopes of the other sign.", "notes": ["By the search it can also take the charge -1, at which it wasn't strained."], "host_crystal": {"space_group": "P6_3mc", "a_b_c_Å": {"HSE06": [3.073, 3.073, 10.056], "DD-r²SCAN": [3.069, 3.069, 10.048], "r²SCAN": [3.078, 3.078, 10.077]}, "volume_per_atom_Å3": {"HSE06": 10.28, "DD-r²SCAN": 10.25, "r²SCAN": 10.33}, "bulk_modulus_GPa": {"HSE06": 232, "DD-r²SCAN": 235, "r²SCAN": 227}, "elastic_constants_in_HSE06_GPa": {"C11": 528, "C12": 115, "C13": 57, "C33": 577, "C44": 171, "C66": 207}, "band_gap_eV": {"HSE06": 3.15, "DD-r²SCAN": 3.51, "r²SCAN": 2.61}, "gap_under_pressure_meV_per_GPa": {"HSE06": 2.3, "DD-r²SCAN": 3.0, "r²SCAN": 2.3, "G₀W₀": 4.4}, "dipole_to_add_per_unit_charge_for_the_conduction_band_in_HSE06_eV": [-2.6, -2.6, 6.8, 0.0, 0.0, 0.0]}, "states": [{"charge": 2, "net_spin_μB": 0, "structure_in_HSE06": {"point_group_within_0.1_Å": "1", "in_words": "One Sc has 3 C at 2.08 to 2.13 Å and 1 F at 2.08 Å, and lies 0.15 Å from a site of Si, which in the perfect crystal has 4 neighbours at a mean 1.88 Å. One F has 1 Si at 1.88 Å and 1 Sc at 2.08 Å, and lies 0.36 Å from a site of C, which in the perfect crystal has 4 neighbours at a mean 1.88 Å. The host's other largest moves are Si by 0.41 Å and Si by 0.39 Å.", "nearest_atoms_Å": ["Sc -0.83 -0.58 0.24", "F 0.83 0.58 -0.24", "Si 0.65 2.32 0.45", "C -0.91 -2.58 -0.32", "C -2.60 0.36 -0.32", "C -0.90 -0.61 2.36", "Si 2.49 -0.78 0.50", "Si 0.64 0.29 -2.56"]}, "Bader_charges_and_volumes_in_HSE06": "Sc +1.82 e and 9.4 Å³; F -0.92 e and 11.1 Å³; the perfect host's C -2.87 e and 16.3 Å³; the perfect host's Si +2.87 e and 4.3 Å³", "elastic_dipole_eV": {"HSE06": [20.1, 20.4, 7.2, -0.5, 0.2, 0.6], "DD-r²SCAN": [20.1, 20.5, 7.2, -0.5, 0.4, 0.6], "r²SCAN": [19.9, 20.4, 7.2, -0.4, 0.4, 0.6]}, "relaxation_volume_Å3": {"HSE06": 10.9, "DD-r²SCAN": 10.8, "r²SCAN": 11.1}, "relaxation_volume_with_the_Fermi_level_at_the_conduction_band_Å3": {"HSE06": 11.6, "DD-r²SCAN": 11.8, "r²SCAN": 11.9}, "slopes_of_the_formation_energy": {"meV_per_%_of_biaxial_strain": {"(0 0 1)": {"HSE06": -390, "DD-r²SCAN": -393, "r²SCAN": -390}}, "meV_per_%_of_strain_under_uniaxial_stress": {"[1 0 0]": {"HSE06": -152, "DD-r²SCAN": -154, "r²SCAN": -153}, "[1 1 0]": {"HSE06": -162, "DD-r²SCAN": -165, "r²SCAN": -164}, "[0 1 0]": {"HSE06": -149, "DD-r²SCAN": -151, "r²SCAN": -152}}}}, {"charge": 1, "net_spin_μB": 1, "structure_in_HSE06": {"point_group_within_0.04_Å": "m", "in_words": "One Sc has 3 C at 2.08 to 2.19 Å, 1 F at 2.12 Å and 3 Si at 2.99 Å, and lies 0.28 Å from a site of Si, which in the perfect crystal has 4 neighbours at a mean 1.88 Å. One F has 2 Si at 1.88 Å and 1 Sc at 2.12 Å, and lies 0.66 Å from a site of C, which in the perfect crystal has 4 neighbours at a mean 1.88 Å. The host's other largest moves are Si by 0.32 Å and Si by 0.32 Å. The largest moments, in μB, are 0.37 on Si and 0.12 on Sc.", "nearest_atoms_Å": ["Sc -0.92 -0.53 -0.04", "F 0.92 0.53 0.04", "Si 2.31 -0.70 0.34", "Si 0.55 2.35 0.34", "C -1.04 -2.56 -0.50", "C -2.73 0.38 -0.50", "C -1.00 -0.58 2.15", "Si 0.46 0.27 -2.57", "Si -1.05 -2.44 -2.33", "Si -2.64 0.31 -2.33"]}, "Bader_charges_and_volumes_in_HSE06": "Sc +1.80 e and 9.5 Å³; F -0.98 e and 10.3 Å³", "elastic_dipole_eV": {"HSE06": [18.6, 16.5, 14.0, 2.7, 4.6, 1.8], "DD-r²SCAN": [18.7, 16.3, 14.1, 2.8, 4.9, 2.0], "r²SCAN": [18.5, 16.3, 13.6, 2.7, 4.8, 1.8]}, "relaxation_volume_Å3": {"HSE06": 11.3, "DD-r²SCAN": 11.2, "r²SCAN": 11.4}, "relaxation_volume_with_the_Fermi_level_at_the_conduction_band_Å3": {"HSE06": 11.6, "DD-r²SCAN": 11.6, "r²SCAN": 11.7}, "slopes_of_the_formation_energy": {"meV_per_%_of_biaxial_strain": {"(0 0 1)": {"HSE06": -324, "DD-r²SCAN": -324, "r²SCAN": -324}}, "meV_per_%_of_strain_under_uniaxial_stress": {"[1 0 0], [1 1 0]": {"HSE06": -141, "DD-r²SCAN": -143, "r²SCAN": -142}, "[0 1 0]": {"HSE06": -103, "DD-r²SCAN": -101, "r²SCAN": -104}}}}, {"charge": 0, "net_spin_μB": 0, "structure_in_HSE06": {"point_group_within_0.1_Å": "m", "in_words": "One F has 1 Si at 1.63 Å and 1 Sc at 2.00 Å, and lies 0.82 Å from a site of C, which in the perfect crystal has 4 neighbours at a mean 1.88 Å. One Sc has 1 F at 2.00 Å and 3 C at 2.11 Å, and lies 0.18 Å from a site of Si, which in the perfect crystal has 4 neighbours at a mean 1.89 Å. The host's other largest moves are Si by 0.54 Å.", "nearest_atoms_Å": ["Sc -0.61 0.35 0.71", "F 0.61 -0.35 -0.70", "Si 0.73 -0.42 -2.33", "C -0.74 0.43 2.81", "C -2.42 -0.51 0.03", "C -0.77 2.35 0.03"]}, "Bader_charges_and_volumes_in_HSE06": "F -0.94 e and 9.8 Å³; Sc +1.82 e and 9.2 Å³", "elastic_dipole_eV": {"HSE06": [11.8, 6.0, 36.1, -2.7, 4.8, -5.0], "DD-r²SCAN": [11.8, 6.0, 37.2, -2.9, 5.0, -5.1], "r²SCAN": [11.5, 6.1, 36.2, -2.8, 4.8, -4.6]}, "relaxation_volume_Å3": {"HSE06": 12.5, "DD-r²SCAN": 12.6, "r²SCAN": 12.7}, "slopes_of_the_formation_energy": {"meV_per_%_of_biaxial_strain": {"(0 0 1)": {"HSE06": -106, "DD-r²SCAN": -110, "r²SCAN": -112}}, "meV_per_%_of_strain_under_uniaxial_stress": {"[1 0 0], [0 1 0]": {"HSE06": -77, "DD-r²SCAN": -79, "r²SCAN": -77}, "[1 1 0]": {"HSE06": 28, "DD-r²SCAN": 27, "r²SCAN": 19}}}}], "levels": [{"transition": "(+2/+1)", "above_the_valence_band_eV": {"HSE06": 1.46, "DD-r²SCAN": 1.51, "r²SCAN": 1.01}, "growth_of_its_distance_from_the_valence_band_meV_per_GPa": {"HSE06": 2, "DD-r²SCAN": 2, "r²SCAN": 1}, "growth_of_its_distance_from_the_conduction_band_meV_per_GPa": {"HSE06": 0, "DD-r²SCAN": 1, "r²SCAN": 1}}, {"transition": "(+1/0)", "notes": ["These charges' lowest forms are different centres, on unlike sites, along unlike axes or with their parts exchanged. So this level and its shifts hold only if the defect can move from one to the other."], "above_the_valence_band_eV": {"HSE06": 1.6, "DD-r²SCAN": 1.8, "r²SCAN": 1.25}, "growth_of_its_distance_from_the_valence_band_meV_per_GPa": {"HSE06": 7, "DD-r²SCAN": 9, "r²SCAN": 9}, "growth_of_its_distance_from_the_conduction_band_meV_per_GPa": {"HSE06": -5, "DD-r²SCAN": -6, "r²SCAN": -6}}], "agreement_of_the_methods": "Each of the defect's volumes and slopes has 3 methods. Of the 17 that aren't close to zero, they agree on every sign, and their range is a median 2% of the largest size. They agree on the order of the charges' volumes.", "series_in_HSE06": {"hydrostatic_pressure": {"volume_change_%": [-1.5, 0.0, 1.5], "pressure_GPa": [3.6, 0.0, -3.38], "band_gap_eV": [3.153, 3.146, 3.138], "charge_+2": {"change_in_formation_energy_meV": [238, 0, -238], "the_same_at_the_conduction_band_meV": [251, 0, -255], "mean_distance_from_Sc_to_its_3_nearest_C_Å": [2.086, 2.096, 2.105], "mean_distance_from_F_to_its_1_nearest_Si_Å": [1.907, 1.884, 1.866]}, "charge_+1": {"change_in_formation_energy_meV": [246, 0, -244], "the_same_at_the_conduction_band_meV": [253, 0, -252], "mean_distance_from_Sc_to_its_3_nearest_C_Å": [2.11, 2.119, 2.128], "mean_distance_from_F_to_its_2_nearest_Si_Å": [1.868, 1.88, 1.892]}, "charge_0": {"change_in_formation_energy_meV": [270, 0, -271], "mean_distance_from_F_to_its_1_nearest_Si_Å": [1.627, 1.628, 1.63], "mean_distance_from_Sc_to_its_1_nearest_F_Å": [1.999, 2.001, 2.005]}, "(+2/+1)_above_the_valence_band_eV": [1.465, 1.457, 1.451], "(+1/0)_between_different_centres_above_the_valence_band_eV": [1.622, 1.598, 1.57]}, "biaxial_strain_on_(0 0 1)": {"strain_%": [-2.0, -1.0, 0.0, 1.0, 2.0], "stress_GPa": [-13.7, -6.58, 0.0, 6.06, 11.62], "volume_change_per_unit_strain": 1.8, "band_gap_eV": [2.986, 3.073, 3.146, 3.145, 3.042], "rise_of_the_valence_top_beyond_its_mean_slope_meV": [13, 3, 0, 64, 161], "charge_+2": {"change_in_formation_energy_meV": [777, 390, 0, -272, -490], "the_same_at_the_conduction_band_meV": [457, 244, 0, -275, -698], "mean_distance_from_Sc_to_its_3_nearest_C_Å": [2.07, 2.083, 2.096, 2.109, 2.121], "mean_distance_from_F_to_its_1_nearest_Si_Å": [1.971, 1.921, 1.884, 1.866, 1.856]}, "charge_+1": {"change_in_formation_energy_meV": [643, 323, 0, -265, -502], "the_same_at_the_conduction_band_meV": [483, 250, 0, -266, -606], "mean_distance_from_Sc_to_its_3_nearest_C_Å": [2.092, 2.105, 2.119, 2.133, 2.146], "mean_distance_from_F_to_its_2_nearest_Si_Å": [1.839, 1.859, 1.88, 1.902, 1.925]}, "charge_0": {"change_in_formation_energy_meV": [144, 89, 0, -123, -280], "mean_distance_from_F_to_its_1_nearest_Si_Å": [1.623, 1.625, 1.628, 1.632, 1.635], "mean_distance_from_Sc_to_its_1_nearest_F_Å": [2.006, 2.004, 2.001, 2.0, 1.999]}, "(+2/+1)_above_the_valence_band_eV": [1.323, 1.389, 1.457, 1.464, 1.445], "(+1/0)_between_different_centres_above_the_valence_band_eV": [1.098, 1.364, 1.598, 1.739, 1.82], "notes": ["At -2% and -1%, the two levels of the charge +1 are in reverse order, so these forms give it no stable range there, though another of its centres might."]}, "uniaxial_stress_along_[1 0 0]_unless_another_is_named": {"strain_%": [-1.0, 0.0, 1.0], "stress_GPa": [-5.12, 0.0, 4.87], "volume_change_per_unit_strain": 0.71, "band_gap_eV": [3.04, 3.146, 3.069], "rise_of_the_valence_top_beyond_its_mean_slope_meV": [55, 0, 50], "charge_+2": {"direction": ["[0 1 0]", null, "[1 1 0]"], "change_in_formation_energy_meV": [244, 0, -67], "the_same_at_the_conduction_band_meV": [32, 0, -221], "mean_distance_from_Sc_to_its_3_nearest_C_Å": [2.09, 2.096, 2.101], "mean_distance_from_F_to_its_1_nearest_Si_Å": [1.928, 1.884, 1.872]}, "charge_+1": {"direction": ["[0 1 0]", null, "[1 0 0]"], "change_in_formation_energy_meV": [147, 0, -96], "the_same_at_the_conduction_band_meV": [41, 0, -173], "mean_distance_from_Sc_to_its_3_nearest_C_Å": [2.113, 2.119, 2.124], "mean_distance_from_F_to_its_2_nearest_Si_Å": [1.86, 1.88, 1.883]}, "charge_0": {"direction": ["[1 1 0]", null, "[1 0 0]"], "change_in_formation_energy_meV": [-43, 0, -83], "mean_distance_from_F_to_its_1_nearest_Si_Å": [1.627, 1.628, 1.63], "mean_distance_from_Sc_to_its_1_nearest_F_Å": [2.0, 2.001, 2.0]}, "(+2/+1)_above_the_valence_band_eV": [1.36, 1.457, 1.427], "(+1/0)_between_different_centres_above_the_valence_band_eV": [1.408, 1.598, 1.61]}}, "run_times": ["HSE06 relaxation and search for lower states of the perfect supercell, in the DFT code (400 atoms): 40 s on one H200.", "HSE06 relaxation and search for lower states, in the DFT code, 3 runs (400 atoms): 49 to 55 s each on one H100.", "HSE06 relaxations and searches for lower states under strain of the perfect supercell, in the DFT code, 3 runs (400 atoms): 72 to 78 s each on one H200.", "HSE06 relaxations and searches for lower states under strain of the perfect supercell, in the DFT code, 2 runs (400 atoms): 73 to 140 s each on one H100.", "HSE06 relaxations and searches for lower states under strain, in the DFT code, 3 runs (400 atoms): 315 to 384 s each on one H100.", "DD-r²SCAN relaxation and search for lower states of the perfect supercell, in the DFT code (400 atoms): 55 s on one H200.", "DD-r²SCAN relaxation and search for lower states, in the DFT code, 3 runs (400 atoms): 67 to 89 s each on one H100.", "r²SCAN relaxation and search for lower states of the perfect supercell, in the DFT code (400 atoms): 135 s on 16 vCPUs (AMD EPYC).", "r²SCAN relaxation and search for lower states, in the DFT code, 3 runs (400 atoms): 472 to 564 s each on 16 vCPUs (AMD EPYC 9755, Intel Xeon 6975P-C, Intel Xeon Platinum 8488C)."]}